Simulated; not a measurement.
{"material": "amorphous Si₅₈Al₂₄La₉Ta₉ oxynitride with 27% N", "family": "silicate, aluminate and oxynitride glasses", "design": {"Al": 24, "Mg": 0, "Sr": 0, "La": 9, "Y": 0, "Sc": 0, "Ta": 9, "Ti": 0, "nitrogen": 27}, "nominal_atomic_percent": {"Si": 21.83, "Al": 9.04, "La": 3.39, "Ta": 3.39, "O": 45.52, "N": 16.84}, "method": "One small cell of this glass, which a learned potential quenched from the melt. r²SCAN in the DFT code relaxed the atoms without spin, in a cell whose volume the potential had set, and HSE06 was run on the result. A gap lies between a cell's highest filled and lowest empty levels at Γ, so tail and defect states count. The formation energy is from the elements' crystals and O₂ and N₂ molecules, with no correction. The quench is many orders of magnitude faster than any real melt's, and the glass has no hydrogen or pores, so a deposited film may be denser or lighter. This composition may crystallise, unmix or lose nitrogen when it is really melted.", "check_against_measurements": "None of these values has been checked against measurements.", "atoms_in_the_cell": {"Al": 7, "La": 3, "N": 13, "O": 37, "Si": 17, "Ta": 3}, "shows_crystalline_order": false, "formation_energy_ev_per_atom": -2.487, "r2scan_gap_ev": 2.383, "hse06_gap_ev": 3.371, "relaxation": {"converged": true, "steps": 7, "energy_change_ev": -0.177, "largest_force_left_ev_per_angstrom": 0.04}, "structure_from_the_learned_potential": {"cubic_cell_side_angstrom": 10.213, "positions_angstrom": {"Al": [[1.897, 1.949, 8.905], [4.606, 0.761, 7.303], [2.902, 1.405, 3.237], [8.537, 5.329, 5.574], [7.595, 0.423, 7.588], [5.182, 1.832, 1.058], [6.337, 8.389, 3.212]], "La": [[9.501, 3.092, 2.3], [5.377, 3.203, 4.621], [2.024, 8.995, 8.327]], "N": [[3.441, 7.23, 6.882], [3.947, 5.607, 9.147], [5.112, 2.94, 9.794], [6.817, 4.323, 8.259], [4.854, 8.331, 9.059], [4.645, 9.372, 6.369], [7.939, 2.102, 8.301], [1.246, 0.98, 2.519], [0.664, 8.756, 1.85], [4.785, 7.624, 3.851], [7.196, 9.974, 3.166], [2.457, 7.712, 10.194], [5.955, 0.556, 8.538]], "O": [[8.145, 9.037, 7.894], [6.022, 5.057, 3.038], [8.646, 5.035, 3.817], [2.476, 3.288, 9.804], [5.349, 2.328, 6.919], [3.927, 4.589, 1.373], [6.926, 1.756, 1.351], [9.588, 10.055, 4.492], [2.846, 2.518, 4.609], [3.005, 0.944, 7.973], [7.378, 0.501, 5.848], [4.608, 0.198, 0.653], [0.272, 7.907, 7.903], [8.688, 6.821, 6.389], [4.895, 7.063, 1.176], [9.342, 4.263, 9.532], [1.32, 3.842, 2.807], [3.437, 4.916, 4.17], [0.226, 6.249, 0.773], [2.327, 6.672, 2.417], [8.51, 6.732, 9.136], [4.499, 4.798, 6.723], [6.842, 4.826, 5.693], [8.241, 2.127, 3.948], [4.402, 2.038, 2.619], [1.821, 5.062, 7.494], [0.876, 2.566, 7.626], [0.967, 4.182, 5.31], [6.961, 9.377, 0.528], [6.098, 6.872, 7.177], [1.131, 0.621, 9.926], [8.117, 5.24, 1.282], [9.165, 0.59, 1.252], [1.588, 8.079, 4.817], [9.332, 4.288, 6.938], [2.905, 10.041, 4.134], [7.529, 7.236, 2.904]], "Si": [[4.024, 7.123, 10.011], [8.069, 0.577, 4.415], [6.175, 2.545, 8.464], [4.945, 7.998, 7.388], [0.787, 3.971, 6.899], [3.333, 5.644, 7.544], [1.407, 7.31, 1.212], [8.914, 7.643, 7.769], [6.069, 5.238, 7.079], [0.561, 0.172, 1.179], [3.873, 4.08, 10.026], [7.56, 0.289, 1.573], [5.613, 9.703, 9.815], [7.525, 5.659, 2.771], [2.112, 3.922, 4.183], [8.403, 3.698, 8.286], [9.096, 5.735, 0.029]], "Ta": [[0.96, 9.482, 3.679], [4.119, 5.999, 2.644], [3.535, 8.365, 5.084]]}}, "structure_relaxed_by_dft": {"cubic_cell_side_angstrom": 10.213, "positions_angstrom": {"Al": [[1.915, 1.953, 8.905], [4.614, 0.775, 7.346], [2.921, 1.4, 3.206], [8.519, 5.328, 5.564], [7.617, 0.431, 7.624], [5.208, 1.846, 1.076], [6.36, 8.407, 3.277]], "La": [[9.502, 3.084, 2.232], [5.317, 3.221, 4.666], [1.978, 8.994, 8.266]], "N": [[3.444, 7.239, 6.885], [3.934, 5.609, 9.144], [5.112, 2.942, 9.804], [6.814, 4.335, 8.253], [4.841, 8.358, 9.07], [4.664, 9.394, 6.371], [7.938, 2.114, 8.338], [1.28, 0.959, 2.508], [0.657, 8.75, 1.817], [4.784, 7.637, 3.841], [7.214, 9.993, 3.204], [2.428, 7.715, 10.161], [5.97, 0.568, 8.56]], "O": [[8.174, 9.038, 7.902], [5.996, 5.067, 3.012], [8.618, 5.015, 3.807], [2.464, 3.307, 9.801], [5.36, 2.34, 6.928], [3.878, 4.578, 1.375], [6.955, 1.765, 1.367], [9.636, 9.993, 4.474], [2.828, 2.5, 4.605], [3.015, 0.957, 7.986], [7.476, 0.536, 5.867], [4.608, 0.226, 0.674], [0.262, 7.809, 7.933], [8.66, 6.83, 6.372], [4.827, 7.037, 1.175], [9.325, 4.26, 9.564], [1.317, 3.82, 2.783], [3.379, 4.911, 4.166], [0.191, 6.255, 0.768], [2.33, 6.672, 2.381], [8.451, 6.713, 9.132], [4.509, 4.805, 6.727], [6.822, 4.847, 5.683], [8.419, 2.089, 3.929], [4.438, 2.054, 2.65], [1.842, 5.027, 7.453], [0.863, 2.558, 7.632], [0.923, 4.141, 5.29], [6.945, 9.381, 0.567], [6.096, 6.896, 7.172], [1.114, 0.623, 9.914], [8.075, 5.253, 1.289], [9.174, 0.584, 1.265], [1.639, 8.092, 4.82], [9.33, 4.304, 6.949], [2.951, 10.029, 4.095], [7.536, 7.242, 2.944]], "Si": [[3.995, 7.14, 9.987], [8.147, 0.573, 4.428], [6.186, 2.56, 8.481], [4.938, 8.009, 7.404], [0.776, 3.951, 6.89], [3.328, 5.654, 7.529], [1.391, 7.298, 1.175], [8.897, 7.616, 7.779], [6.076, 5.264, 7.087], [0.566, 0.177, 1.164], [3.873, 4.08, 10.013], [7.568, 0.29, 1.593], [5.604, 9.723, 9.836], [7.507, 5.67, 2.781], [2.077, 3.89, 4.169], [8.395, 3.711, 8.297], [9.056, 5.741, 0.037]], "Ta": [[0.985, 9.442, 3.636], [4.109, 5.968, 2.617], [3.565, 8.389, 5.078]]}}, "run_times": ["a learned potential's quench at 7 K/ps in LAMMPS, 4 melts to a run, 4 runs (398 to 399 atoms): 3,534 to 5,071 s each on 4 vCPUs (AMD EPYC).", "a learned potential's quench of 6 small cells in LAMMPS (80 atoms): 227 s on 4 vCPUs (AMD EPYC).", "r²SCAN relaxation, 6 runs (79 to 80 atoms): 36 to 95 s each on 16 vCPUs (Intel Xeon).", "r²SCAN single point, 6 runs (79 to 80 atoms): 11 to 16 s each on 16 vCPUs (Intel Xeon).", "HSE06 single point, 6 runs (79 to 80 atoms): 17 to 39 s each on 16 vCPUs (Intel Xeon)."]}